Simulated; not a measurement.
{"material": "Immm LiC(101) on F-43m InSb(110)", "family": "junctions of semiconductors and insulators", "design": {"substrate": "InSb", "film": "LiC", "fit": 1}, "method": "One abrupt interface between two stoichiometric slabs in vacuum, at 0 K, with the film strained to the substrate. Indices are on the axes of each space group's standard setting. Each crystal was relaxed beforehand in r²SCAN+rVV10 in VASP. The learned potential PET-MAD ranked its faces and endings, and with D3 chose the arrangement, and but for magnetic metals and some other magnets set the film's thinning and inner displacements and each slab's far face, which DFT holds as they are. r²SCAN+rVV10 in our DFT code (PAW, 480 eV, dipole correction) relaxed up to 6 Å on each side of the interface, and the same atoms of each slab alone, for up to three pairs of endings. The values are those of the pair with the highest work of separation less the cost of its two cuts, which is the potential's less what the bare slabs gain in DFT. Band edges are those of the unstrained bulk crystals in HSE06, plus any spin–orbit shift from r²SCAN in VASP, lined up by the atoms' potentials in each slab's middle, and followed to the interface along any field there.", "check_against_measurements": {"summary": "The valence offsets were compared with published measurements on 103 pairs, whatever face was measured, and the conduction offsets on 40, many of them derived from measured gaps. They were 0.91 and 0.93 eV off (root mean square). Half of the valence offsets were within 0.38 eV, but 19 missed by over 1 eV, and the worst by 3.9 eV. Sorted afterwards, those with a face that is said to be made neutral by a partly filled plane, or with a warning of a field, did no better than predicting no change, and those with a gap of over 6 eV were about 1.2 eV off. The work and the dipole are unchecked. About a fifth of the library was added after this comparison: most of its magnets, ordered alloys and semimetals, every crystal of over 24 atoms, and those with Pr, Nd or a noble gas.", "properties": {"valence offset": {"bar": "missed, with a mean error in a change of 0.92 eV, against a bar of 0.35 and 1.76 for predicting no change", "least_change_taken_as_resolved": "0.95 eV"}, "conduction offset": {"bar": "missed, with a mean error in a change of 0.70 eV, against a bar of 0.35 and 1.42 for predicting no change", "least_change_taken_as_resolved": "0.95 eV"}}}, "known_limit": "Our DFT code often warns that a k-mesh, which is shifted off Γ, lacks the crystal's symmetry. For 107 bulk crystals with that warning, the HSE06 gaps were within 0.1 eV of VASP's. Its effect on the slabs is untested.", "warnings": ["Nothing tests how far the two crystals would react in time, or whether this interface could be grown. Other faces, endings or oxygen contents can give very different values."], "caution": "Some of these results are doubtful; see the notes after them.", "substrate": {"formula": "InSb", "space_group": "F-43m", "lattice_lengths_A": [6.528, 6.528, 6.528], "face": "(110)", "cells_in_the_ending": 1, "outer_planes_before_relaxing": "InSb, InSb at 2.3 Å", "on_the_relaxed_bare_face": "each element's outermost atom lies at a depth of 0.0 Å for Sb and 0.8 Å for In", "hse06_gap_eV": 0.09, "r2scan_rvv10_gap_without_spin_orbit_coupling_eV": 0.09, "spin_orbit_coupling_included": true, "bare_ionisation_energy_eV": 4.59, "bare_electron_affinity_eV": 4.51}, "film": {"formula": "LiC", "space_group": "Immm", "lattice_lengths_A": [3.582, 4.812, 5.329], "face": "(101)", "cells_in_the_ending": 1, "outer_planes_before_relaxing": "Li, C₂ at 0.7 Å, Li at 1.4 Å, Li at 3.0 Å", "on_the_relaxed_bare_face": "each element's outermost atom lies at a depth of 0.0 Å for Li and 0.5 Å for C", "note": "The lattice lengths are the unstrained crystal's, and the bare levels the strained film's.", "hse06_gap_eV": 4.64, "r2scan_rvv10_gap_without_spin_orbit_coupling_eV": 3.68, "spin_orbit_coupling_included": false, "bare_ionisation_energy_eV": 6.25, "bare_electron_affinity_eV": 1.61}, "fit": "2 cells of LiC(101) on 1 of InSb(110), with [010] along [1-10], in 30.1 Å² and 76 atoms; the film is strained by +1.7% and −4.1% in the plane and +0.6% along its normal", "values": {"valence_offset_eV": -3.38, "conduction_offset_eV": 1.17, "work_of_separation_J_per_m2": 0.28, "shortest_distance_across_A": 2.32, "interface_dipole_eV": -1.72, "alignment": "straddling (type I), with the lower conduction edge in InSb and the higher valence edge in InSb"}, "standard_errors": {}, "definitions": {"valence_offset_eV": "The film's valence edge less the substrate's.", "conduction_offset_eV": "The film's conduction edge less the substrate's.", "work_of_separation_J_per_m2": "The energy to part the interface into two relaxed slabs, with the film still strained.", "shortest_distance_across_A": "The shortest distance between an atom of the substrate and one of the film.", "interface_dipole_eV": "How far joining raises the film's levels against the substrate's, from where a common vacuum level puts them."}, "search": ["the learned potential PET-MAD, with D3's dispersion, relaxed 32 placings, and has a work of separation of 0.32 J/m² for this one", "InSb ends, before relaxing and in one cell of its face, in InSb, InSb at 2.3 Å", "LiC ends, before relaxing and in one cell of its face, in Li, C₂ at 0.7 Å, Li at 1.4 Å, Li at 3.0 Å"], "other_endings": [], "bonding": "shortest distance across 2.32 Å (C–In, the film's atom first); contacts within 1.17 times their covalent radii and 0.7 Å of both atoms' shortest: C–In 3.3 per nm² at 2.32 Å, Li–Sb 6.6 per nm² at 2.82–2.97 Å", "structure": {"cell_A": [[4.616, 0.0, 0.0], [0.0, 6.528, 0.0], [0.0, 0.0, 56.0]], "symbols": "In Sb In Sb In Sb In Sb In Sb In Sb In Sb In Sb In Sb In Sb Li C C Li Li C C Li Li C C Li Li C C Li Li C C Li Li C C Li Li C C Li Li C C Li Li C C Li Li C C Li Li C C Li Li C C Li Li C C Li Li C C Li", "substrate_atoms": 20, "positions_from_the_learned_potential_A": [[2.3, 3.73, 7.47], [0.0, 5.1, 6.65], [0.01, 6.47, 9.15], [2.31, 1.58, 9.24], [2.31, 3.26, 11.52], [0.0, 4.9, 11.52], [0.0, 0.0, 13.83], [2.31, 1.63, 13.83], [2.31, 3.26, 16.13], [0.0, 4.9, 16.13], [0.0, 0.0, 18.44], [2.31, 1.63, 18.44], [2.31, 3.26, 20.75], [0.0, 4.9, 20.75], [0.0, 0.0, 23.06], [2.31, 1.63, 23.06], [2.31, 3.27, 25.34], [4.61, 4.92, 25.38], [4.6, 0.17, 27.61], [2.29, 1.82, 27.7], [1.05, 1.04, 49.35], [0.43, 3.15, 48.8], [1.67, 3.15, 48.81], [1.04, 5.3, 48.08], [1.04, 2.99, 46.53], [2.73, 1.89, 45.81], [3.97, 1.9, 45.79], [1.04, 0.8, 45.08], [1.02, 5.02, 43.55], [0.4, 0.58, 42.82], [1.63, 0.73, 42.83], [1.0, 2.83, 42.1], [1.02, 0.52, 40.56], [0.4, 2.61, 39.83], [1.63, 2.76, 39.83], [1.0, 4.86, 39.11], [1.02, 2.55, 37.56], [2.7, 1.38, 36.84], [3.94, 1.53, 36.84], [1.0, 0.36, 36.12], [1.02, 4.59, 34.6], [0.43, 0.25, 33.88], [1.65, 0.12, 33.75], [0.97, 2.39, 33.22], [0.94, 0.12, 31.58], [0.34, 2.27, 31.07], [1.58, 2.2, 31.06], [0.74, 3.72, 29.52], [3.36, 4.31, 49.35], [2.73, 6.41, 48.8], [3.98, 6.42, 48.81], [3.35, 2.04, 48.08], [3.34, 6.26, 46.53], [0.42, 5.15, 45.81], [1.66, 5.16, 45.79], [3.35, 4.06, 45.08], [3.33, 1.76, 43.55], [2.7, 3.84, 42.82], [3.94, 3.99, 42.83], [3.31, 6.09, 42.1], [3.33, 3.79, 40.56], [2.7, 5.87, 39.83], [3.94, 6.02, 39.83], [3.31, 1.59, 39.11], [3.33, 5.82, 37.56], [0.4, 4.64, 36.84], [1.63, 4.79, 36.84], [3.31, 3.62, 36.12], [3.3, 1.3, 34.57], [2.68, 3.46, 33.88], [3.92, 3.54, 33.9], [3.39, 5.63, 33.07], [3.27, 3.38, 31.67], [3.77, 5.49, 30.78], [4.27, 5.69, 29.64], [3.29, 1.25, 30.27]], "relaxed_positions_A": [[2.3, 3.73, 7.47], [0.0, 5.1, 6.65], [0.01, 6.47, 9.15], [2.31, 1.58, 9.24], [2.31, 3.26, 11.52], [0.0, 4.9, 11.52], [0.0, 0.0, 13.83], [2.31, 1.63, 13.83], [2.31, 3.26, 16.13], [0.0, 4.9, 16.13], [0.0, 0.0, 18.44], [2.31, 1.63, 18.44], [2.31, 3.26, 20.75], [0.0, 4.9, 20.75], [0.0, 0.0, 23.06], [2.31, 1.63, 23.06], [2.32, 3.27, 25.33], [4.62, 4.91, 25.4], [4.59, 0.17, 27.61], [2.28, 1.84, 27.71], [1.05, 1.03, 49.38], [0.43, 3.13, 48.83], [1.67, 3.14, 48.84], [1.05, 5.28, 48.11], [1.04, 2.98, 46.57], [2.73, 1.87, 45.84], [3.97, 1.88, 45.83], [1.04, 0.78, 45.11], [1.03, 5.0, 43.58], [0.4, 0.56, 42.85], [1.64, 0.71, 42.86], [1.01, 2.81, 42.13], [1.03, 0.51, 40.59], [0.4, 2.6, 39.86], [1.64, 2.74, 39.87], [1.01, 4.84, 39.14], [1.03, 2.54, 37.6], [2.71, 1.36, 36.87], [3.95, 1.51, 36.87], [1.01, 0.35, 36.15], [1.02, 4.56, 34.62], [0.42, 0.23, 33.9], [1.66, 0.11, 33.77], [0.98, 2.39, 33.23], [0.97, 0.08, 31.55], [0.35, 2.3, 31.07], [1.59, 2.19, 31.07], [0.74, 3.68, 29.47], [3.36, 4.29, 49.38], [2.74, 6.4, 48.83], [3.98, 6.4, 48.84], [3.36, 2.02, 48.11], [3.35, 6.24, 46.57], [0.42, 5.14, 45.84], [1.67, 5.15, 45.83], [3.35, 4.04, 45.11], [3.33, 1.74, 43.58], [2.71, 3.83, 42.85], [3.95, 3.98, 42.86], [3.31, 6.08, 42.13], [3.33, 3.77, 40.59], [2.71, 5.86, 39.86], [3.95, 6.01, 39.87], [3.31, 1.58, 39.14], [3.33, 5.8, 37.6], [0.4, 4.63, 36.87], [1.64, 4.78, 36.87], [3.31, 3.61, 36.15], [3.31, 1.27, 34.59], [2.68, 3.46, 33.91], [3.93, 3.51, 33.92], [3.39, 5.62, 33.09], [3.28, 3.38, 31.68], [3.75, 5.49, 30.82], [4.22, 5.72, 29.68], [3.3, 1.27, 30.28]], "largest_force_eV_per_A": 0.044}, "notes_on_the_results": {"warnings": ["r²SCAN inverts InSb's bands, at least with spin–orbit coupling, so its shifts are those of its p and s levels at Γ, which were told apart once beforehand. Its edges are less sure for that.", "The joined cell has rearranged, moving an atom of C in LiC by 1.3 Å, and another search could end elsewhere."]}, "run_times": ["structure search with the learned potential PET-MAD and D3 (76 atoms): 258 s on 16 vCPUs (AMD EPYC).", "r²SCAN+rVV10 potentials and edges of a bulk crystal in our DFT code, 2 runs (2 to 4 atoms): 5 s each on 16 vCPUs (AMD EPYC).", "HSE06 band edges of a bulk crystal in our DFT code, 2 runs (2 to 4 atoms): 4 to 6 s each on 16 vCPUs (AMD EPYC).", "r²SCAN+rVV10 relaxation of a slab in our DFT code, 3 runs (20 to 76 atoms): 47 to 121 s each on 16 vCPUs (AMD EPYC).", "r²SCAN+rVV10 single point of a slab in our DFT code, 3 runs (20 to 76 atoms): 14 to 60 s each on 16 vCPUs (AMD EPYC)."]}